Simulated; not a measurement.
{"material": "F-43m BP(110) on P-4m2 AlGaAs₂(112) [zincblende (110)]", "family": "junctions of semiconductors and insulators", "design": {"substrate": "AlGaAs2", "film": "BP", "fit": 1}, "method": "One abrupt interface between two stoichiometric slabs in vacuum, at 0 K, with the film strained to the substrate. Indices are on the axes of each space group's standard setting. Each crystal was relaxed beforehand in r²SCAN+rVV10 in VASP. The learned potential PET-MAD ranked its faces and endings, and with D3 chose the arrangement, and but for magnetic metals and some other magnets set the film's thinning and inner displacements and each slab's far face, which DFT holds as they are. r²SCAN+rVV10 in our DFT code (PAW, 480 eV, dipole correction) relaxed up to 6 Å on each side of the interface, and the same atoms of each slab alone, for up to three pairs of endings. The values are those of the pair with the highest work of separation less the cost of its two cuts, which is the potential's less what the bare slabs gain in DFT. Band edges are those of the unstrained bulk crystals in HSE06, plus any spin–orbit shift from r²SCAN in VASP, lined up by the atoms' potentials in each slab's middle, and followed to the interface along any field there.", "check_against_measurements": {"summary": "The valence offsets were compared with published measurements on 103 pairs, whatever face was measured, and the conduction offsets on 40, many of them derived from measured gaps. They were 0.91 and 0.93 eV off (root mean square). Half of the valence offsets were within 0.38 eV, but 19 missed by over 1 eV, and the worst by 3.9 eV. Sorted afterwards, those with a face that is said to be made neutral by a partly filled plane, or with a warning of a field, did no better than predicting no change, and those with a gap of over 6 eV were about 1.2 eV off. The work and the dipole are unchecked. About a fifth of the library was added after this comparison: most of its magnets, ordered alloys and semimetals, every crystal of over 24 atoms, and those with Pr, Nd or a noble gas.", "properties": {"valence offset": {"bar": "missed, with a mean error in a change of 0.92 eV, against a bar of 0.35 and 1.76 for predicting no change", "least_change_taken_as_resolved": "0.95 eV"}, "conduction offset": {"bar": "missed, with a mean error in a change of 0.70 eV, against a bar of 0.35 and 1.42 for predicting no change", "least_change_taken_as_resolved": "0.95 eV"}}}, "known_limit": "Our DFT code often warns that a k-mesh, which is shifted off Γ, lacks the crystal's symmetry. For 107 bulk crystals with that warning, the HSE06 gaps were within 0.1 eV of VASP's. Its effect on the slabs is untested.", "warnings": ["AlGaAs₂ is a small ordered cell, which stands for a crystal whose mixed atoms are usually disordered. Its gap and band edges may differ from a random one's by a few tenths of an eV.", "Nothing tests how far the two crystals would react in time, or whether this interface could be grown. Other faces, endings or oxygen contents can give very different values."], "substrate": {"formula": "AlGaAs2", "space_group": "P-4m2", "lattice_lengths_A": [3.996, 3.996, 5.672], "face": "(112)", "cells_in_the_ending": 1, "outer_planes_before_relaxing": "AlGaAs₂, AlGaAs₂ at 2.0 Å", "on_the_relaxed_bare_face": "each element's outermost atom lies at a depth of 0.0 Å for As, 0.7 Å for Ga and 0.7 Å for Al", "hse06_gap_eV": 1.75, "r2scan_rvv10_gap_without_spin_orbit_coupling_eV": 1.46, "spin_orbit_coupling_included": true, "bare_ionisation_energy_eV": 5.47, "bare_electron_affinity_eV": 3.72}, "film": {"formula": "BP", "space_group": "F-43m", "lattice_lengths_A": [4.527, 4.527, 4.527], "face": "(110)", "cells_in_the_ending": 1, "outer_planes_before_relaxing": "BP, BP at 1.6 Å", "on_the_relaxed_bare_face": "each element's outermost atom lies at a depth of 0.0 Å for P and 0.5 Å for B", "note": "The lattice lengths are the unstrained crystal's, and the bare levels the strained film's.", "hse06_gap_eV": 1.95, "r2scan_rvv10_gap_without_spin_orbit_coupling_eV": 1.38, "spin_orbit_coupling_included": false, "bare_ionisation_energy_eV": 6.26, "bare_electron_affinity_eV": 4.31}, "fit": "3 cells of BP(110) on 1 of AlGaAs₂(112), with [1-1-2] along [1-10], in 45.2 Å² and 128 atoms; the film is strained by +2.1% and +1.9% in the plane and −0.5% along its normal", "values": {"valence_offset_eV": 0.12, "conduction_offset_eV": 0.32, "work_of_separation_J_per_m2": 1.59, "shortest_distance_across_A": 2.06, "interface_dipole_eV": 0.91, "alignment": "between types I and II, as the two valence edges are nearly level"}, "standard_errors": {}, "definitions": {"valence_offset_eV": "The film's valence edge less the substrate's.", "conduction_offset_eV": "The film's conduction edge less the substrate's.", "work_of_separation_J_per_m2": "The energy to part the interface into two relaxed slabs, with the film still strained.", "shortest_distance_across_A": "The shortest distance between an atom of the substrate and one of the film.", "interface_dipole_eV": "How far joining raises the film's levels against the substrate's, from where a common vacuum level puts them."}, "search": ["the learned potential PET-MAD, with D3's dispersion, relaxed 32 placings, and has a work of separation of 1.54 J/m² for this one", "AlGaAs₂ ends, before relaxing and in one cell of its face, in AlGaAs₂, AlGaAs₂ at 2.0 Å", "BP ends, before relaxing and in one cell of its face, in BP, BP at 1.6 Å", "AlGaAs₂'s indices are on its ordered cell's axes, and its (112) is the (110) face of its parent zincblende"], "other_endings": [], "bonding": "shortest distance across 2.06 Å (B–As, the film's atom first); contacts within 1.17 times their covalent radii and 0.7 Å of both atoms' shortest: B–As 4.4 per nm² at 2.06–2.28 Å, B–Ga 2.2 per nm² at 2.17 Å, P–Al 2.2 per nm² at 2.29 Å, P–As 2.2 per nm² at 2.47 Å, P–Ga 2.2 per nm² at 2.58 Å", "structure": {"cell_A": [[5.651, 0.0, 0.0], [0.0, 8.007, 0.0], [0.0, 0.0, 56.0]], "symbols": "As Ga Al As As Ga Al As As Ga Al As As Ga Al As As Ga Al As As Ga Al As As Ga Al As As Ga Al As As Ga Al As As Ga Al As As Ga Al As B P B P B P B P B P B P B P B P B P B P B P B P B P B P B P B P B P B P B P B P B P B P B P B P B P B P B P B P B P B P B P B P B P B P B P B P B P B P B P B P B P B P", "substrate_atoms": 44, "positions_from_the_learned_potential_A": [[4.04, 1.96, 6.61], [5.23, 3.95, 7.3], [5.23, 7.97, 7.29], [4.07, 5.96, 6.62], [1.42, 7.96, 8.86], [2.84, 1.95, 8.77], [2.84, 5.96, 8.75], [1.42, 3.96, 8.87], [4.21, 5.95, 10.82], [5.63, 7.95, 10.86], [5.64, 3.96, 10.87], [4.22, 1.96, 10.84], [1.41, 3.95, 12.84], [2.83, 5.95, 12.85], [2.83, 1.95, 12.85], [1.41, 7.96, 12.85], [4.24, 1.96, 14.85], [0.0, 3.96, 14.85], [0.0, 7.96, 14.85], [4.24, 5.96, 14.85], [1.41, 7.97, 16.85], [2.83, 1.96, 16.85], [2.83, 5.97, 16.85], [1.41, 3.97, 16.85], [4.24, 5.97, 18.85], [0.0, 7.98, 18.85], [0.0, 3.97, 18.85], [4.24, 1.97, 18.85], [1.41, 3.98, 20.85], [2.83, 5.98, 20.85], [2.83, 1.98, 20.85], [1.41, 7.99, 20.86], [4.25, 1.99, 22.89], [0.0, 3.99, 22.82], [5.61, 7.96, 22.85], [4.23, 5.96, 22.83], [1.47, 7.94, 24.78], [2.66, 1.99, 24.76], [2.89, 6.01, 24.86], [1.34, 4.02, 24.85], [4.56, 6.14, 26.67], [0.84, 7.64, 27.11], [5.28, 3.85, 26.63], [3.28, 2.43, 27.12], [2.93, 1.33, 48.94], [1.23, 0.54, 49.39], [0.29, 1.2, 47.71], [4.1, 0.5, 47.7], [3.11, 1.2, 46.1], [1.23, 0.53, 46.1], [0.29, 1.2, 44.51], [4.06, 0.53, 44.51], [3.11, 1.2, 42.92], [1.23, 0.53, 42.92], [0.29, 1.2, 41.32], [4.06, 0.53, 41.32], [3.11, 1.2, 39.73], [1.23, 0.53, 39.73], [0.29, 1.2, 38.14], [4.06, 0.53, 38.14], [3.11, 1.2, 36.55], [1.23, 0.53, 36.55], [0.29, 1.2, 34.95], [4.06, 0.53, 34.95], [3.11, 1.2, 33.37], [1.24, 0.53, 33.37], [0.29, 1.2, 31.78], [4.06, 0.53, 31.78], [3.09, 1.24, 30.24], [1.24, 0.49, 30.21], [0.31, 1.1, 28.63], [4.06, 0.66, 28.65], [4.82, 4.0, 48.94], [3.11, 3.21, 49.39], [2.18, 3.87, 47.71], [0.33, 3.17, 47.7], [4.99, 3.87, 46.1], [3.12, 3.2, 46.1], [2.17, 3.87, 44.51], [0.29, 3.2, 44.51], [4.99, 3.87, 42.92], [3.12, 3.2, 42.92], [2.17, 3.87, 41.32], [0.29, 3.2, 41.32], [4.99, 3.87, 39.73], [3.12, 3.2, 39.73], [2.17, 3.87, 38.14], [0.29, 3.2, 38.14], [4.99, 3.87, 36.55], [3.12, 3.2, 36.55], [2.17, 3.87, 34.95], [0.29, 3.2, 34.95], [5.0, 3.87, 33.36], [3.13, 3.2, 33.37], [2.18, 3.88, 31.79], [0.31, 3.21, 31.77], [5.04, 3.87, 30.15], [3.17, 3.22, 30.21], [2.24, 3.79, 28.6], [0.44, 3.08, 28.63], [1.05, 6.67, 48.94], [4.99, 5.88, 49.39], [4.06, 6.54, 47.71], [2.21, 5.84, 47.7], [1.23, 6.54, 46.1], [5.0, 5.87, 46.1], [4.05, 6.54, 44.51], [2.18, 5.87, 44.51], [1.23, 6.54, 42.92], [5.0, 5.87, 42.92], [4.05, 6.54, 41.32], [2.18, 5.87, 41.32], [1.23, 6.54, 39.73], [5.0, 5.87, 39.73], [4.05, 6.54, 38.14], [2.18, 5.87, 38.14], [1.23, 6.54, 36.55], [5.0, 5.87, 36.55], [4.05, 6.54, 34.95], [2.18, 5.87, 34.95], [1.22, 6.54, 33.36], [5.0, 5.87, 33.35], [4.04, 6.53, 31.75], [2.16, 5.86, 31.77], [1.21, 6.51, 30.18], [4.97, 5.89, 30.11], [3.89, 6.63, 28.53], [2.1, 5.89, 28.53]], "relaxed_positions_A": [[4.04, 1.96, 6.61], [5.23, 3.95, 7.3], [5.23, 7.97, 7.29], [4.07, 5.96, 6.62], [1.42, 7.96, 8.86], [2.84, 1.95, 8.77], [2.84, 5.96, 8.75], [1.42, 3.96, 8.87], [4.21, 5.95, 10.82], [5.63, 7.95, 10.86], [5.64, 3.96, 10.87], [4.22, 1.96, 10.84], [1.41, 3.95, 12.84], [2.83, 5.95, 12.85], [2.83, 1.95, 12.85], [1.41, 7.96, 12.85], [4.24, 1.96, 14.85], [0.0, 3.96, 14.85], [0.0, 7.96, 14.85], [4.24, 5.96, 14.85], [1.41, 7.97, 16.85], [2.83, 1.96, 16.85], [2.83, 5.97, 16.85], [1.41, 3.97, 16.85], [4.24, 5.97, 18.85], [0.0, 7.98, 18.85], [0.0, 3.97, 18.85], [4.24, 1.97, 18.85], [1.41, 3.98, 20.85], [2.83, 5.98, 20.85], [2.83, 1.98, 20.85], [1.41, 7.99, 20.86], [4.25, 1.99, 22.88], [-0.0, 4.0, 22.81], [5.61, 7.95, 22.85], [4.22, 5.95, 22.84], [1.46, 7.94, 24.78], [2.66, 1.99, 24.76], [2.88, 6.0, 24.88], [1.33, 4.01, 24.84], [4.58, 6.14, 26.67], [0.86, 7.65, 27.12], [5.27, 3.84, 26.63], [3.27, 2.42, 27.11], [2.94, 1.34, 48.96], [1.23, 0.54, 49.41], [0.3, 1.2, 47.73], [4.11, 0.51, 47.72], [3.12, 1.21, 46.12], [1.24, 0.54, 46.13], [0.29, 1.21, 44.53], [4.07, 0.53, 44.53], [3.12, 1.21, 42.94], [1.24, 0.53, 42.94], [0.29, 1.21, 41.35], [4.07, 0.53, 41.35], [3.12, 1.21, 39.76], [1.24, 0.53, 39.76], [0.29, 1.21, 38.16], [4.07, 0.53, 38.16], [3.12, 1.21, 36.57], [1.24, 0.53, 36.57], [0.29, 1.21, 34.98], [4.07, 0.53, 34.98], [3.12, 1.2, 33.39], [1.24, 0.53, 33.39], [0.29, 1.2, 31.79], [4.07, 0.53, 31.8], [3.1, 1.24, 30.24], [1.24, 0.5, 30.22], [0.32, 1.1, 28.63], [4.06, 0.66, 28.66], [4.82, 4.01, 48.96], [3.12, 3.21, 49.41], [2.18, 3.87, 47.73], [0.34, 3.18, 47.72], [5.0, 3.88, 46.12], [3.12, 3.2, 46.13], [2.18, 3.87, 44.53], [0.3, 3.2, 44.53], [5.0, 3.87, 42.94], [3.13, 3.2, 42.94], [2.18, 3.87, 41.35], [0.3, 3.2, 41.35], [5.0, 3.87, 39.76], [3.13, 3.2, 39.76], [2.18, 3.87, 38.16], [0.3, 3.2, 38.16], [5.0, 3.87, 36.57], [3.13, 3.2, 36.57], [2.18, 3.87, 34.98], [0.3, 3.2, 34.98], [5.01, 3.88, 33.38], [3.13, 3.2, 33.38], [2.19, 3.89, 31.8], [0.32, 3.21, 31.78], [5.04, 3.87, 30.16], [3.17, 3.22, 30.22], [2.25, 3.8, 28.61], [0.45, 3.08, 28.63], [1.06, 6.67, 48.96], [5.0, 5.88, 49.41], [4.07, 6.54, 47.73], [2.22, 5.85, 47.72], [1.23, 6.55, 46.12], [5.01, 5.87, 46.13], [4.06, 6.54, 44.53], [2.18, 5.87, 44.53], [1.23, 6.54, 42.94], [5.01, 5.87, 42.94], [4.06, 6.54, 41.35], [2.18, 5.87, 41.35], [1.23, 6.54, 39.76], [5.01, 5.87, 39.76], [4.06, 6.54, 38.16], [2.18, 5.87, 38.16], [1.23, 6.54, 36.57], [5.01, 5.87, 36.57], [4.06, 6.54, 34.98], [2.18, 5.87, 34.98], [1.23, 6.54, 33.38], [5.0, 5.87, 33.37], [4.05, 6.54, 31.76], [2.17, 5.87, 31.79], [1.2, 6.51, 30.2], [4.97, 5.9, 30.13], [3.89, 6.64, 28.55], [2.1, 5.9, 28.54]], "largest_force_eV_per_A": 0.055}, "run_times": ["structure search with the learned potential PET-MAD and D3 (128 atoms): 252 s on 16 vCPUs (Intel Xeon).", "r²SCAN+rVV10 potentials and edges of a bulk crystal in our DFT code, 2 runs (2 to 4 atoms): 6 to 7 s each on 16 vCPUs (Intel Xeon).", "HSE06 band edges of a bulk crystal in our DFT code, 2 runs (2 to 4 atoms): 7 to 9 s each on 16 vCPUs (AMD EPYC, Intel Xeon).", "r²SCAN+rVV10 relaxation of a slab in our DFT code, 3 runs (44 to 128 atoms): 57 to 171 s each on 16 vCPUs (AMD EPYC).", "r²SCAN+rVV10 single point of a slab in our DFT code, 3 runs (44 to 128 atoms): 26 to 175 s each on 16 vCPUs (AMD EPYC)."]}